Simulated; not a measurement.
{"material": "I4/mmm Pt₂Si(101) on Pna2₁ BeSiN₂(010)", "family": "metals on semiconductors and insulators", "design": {"substrate": "BeSiN2", "film": "Pt2Si", "fit": 1}, "method": "One abrupt interface between two stoichiometric slabs in vacuum, at 0 K, with the film strained to the substrate. Indices are on the axes of each space group's standard setting. Each crystal was relaxed beforehand in r²SCAN+rVV10 in VASP. The learned potential PET-MAD ranked its faces and endings, and with D3 chose the arrangement, and but for magnetic metals and some other magnets set the film's thinning and inner displacements and each slab's far face, which DFT holds as they are. r²SCAN+rVV10 in our DFT code (PAW, 480 eV, dipole correction) relaxed up to 6 Å on each side of the interface, and the same atoms of each slab alone, for up to three pairs of endings. The values are those of the pair with the highest work of separation less the cost of its two cuts, which is the potential's less what the bare slabs gain in DFT. Band edges are those of the unstrained bulk crystals in HSE06, plus any spin–orbit shift from r²SCAN in VASP, lined up by the atoms' potentials in each slab's middle, and followed to the interface along any field there.", "check_against_measurements": {"summary": "The barriers were compared with published measurements on 249 pairs, whatever face was measured and with a pair's two barriers related by its measured gap, and were 0.45 eV off for electrons and 0.53 for holes (root mean square), with the largest misses on wide gaps. Their differences between two substrates under one metal beat predicting none, though for electrons only narrowly without the gaps of over 5 eV, but those between two metals on one substrate didn't: they were 0.44 eV off against 0.38, though 70% of those measured at 0.2 eV or more had the right sign. The works were compared with those of 62 pairs, mostly from liquid drops on ceramics or glass and then raised by 28% (the median by which the solid metals' calculated surface energies exceed their liquids' measured surface tensions), and were 0.76 J/m² too high on average, most of all on nitrides, SiC and diamond, and their differences were worse than predicting none (1.04 against 0.54 J/m²). The dipole is unchecked. Where two metals' barriers were calculated to differ by 0.65 eV or more, the measured difference was typically a third of that, so a ranking of metals is the calculation's, and may not hold in real contacts. The 25 electron barriers that were calculated at 0.6 eV or less, with 1.5 eV or more for holes, were 0.5 eV too low on average. About a fifth of the library was added after this comparison: most of its magnets, ordered alloys and semimetals, every crystal of over 24 atoms, and those with Pr, Nd or a noble gas. Eleven electron barriers with those metals, seven of them Cr's, were then 0.77 eV off, or 0.43 without Cr on BN, which was 2.2 eV too low. Three more were stopped unfinished.", "properties": {"electron barrier": {"bar": "missed, with an error in a change of substrate of 0.63 eV, against a bar of 0.40 and 1.31 for predicting no change", "least_change_taken_as_resolved": "0.65 eV"}, "hole barrier": {"bar": "missed, with an error in a change of substrate of 0.80 eV, against a bar of 0.40 and 1.71 for predicting no change", "least_change_taken_as_resolved": "0.8 eV"}}, "failed": {"a barrier's change between two metals on one substrate": "an error of 0.44 eV, against a bar of 0.40 and 0.38 for predicting no change", "work of separation": "an error in a change of 1.04 J/m², against a bar of 0.45 and 0.54 for predicting no change"}}, "known_limit": "Against measurements of liquid metals on crystals with a gap, this method's works of separation did worse than predicting no change. They are those of ideal, clean faces, and can be many times the measured ones, above all on diamond, SiC and nitrides.", "warnings": ["Nothing tests how far the two crystals would react in time, or whether this interface could be grown. Other faces, endings or oxygen contents can give very different values."], "substrate": {"formula": "BeSiN2", "space_group": "Pna2_1", "lattice_lengths_A": [4.969, 5.739, 4.672], "face": "(010)", "cells_in_the_ending": 1, "outer_planes_before_relaxing": "BeSiN₂, BeSiN₂ at 1.5 Å, BeSiN₂ at 2.9 Å", "on_the_relaxed_bare_face": "each element's outermost atom lies at a depth of 0.0 Å for N, 0.2 Å for Be and 0.2 Å for Si", "hse06_gap_eV": 6.5, "r2scan_rvv10_gap_without_spin_orbit_coupling_eV": 5.76, "spin_orbit_coupling_included": false, "bare_ionisation_energy_eV": 7.65, "bare_electron_affinity_eV": 1.14}, "film": {"formula": "Pt2Si", "space_group": "I4/mmm", "lattice_lengths_A": [3.938, 3.938, 5.954], "face": "(101)", "cells_in_the_ending": 1, "outer_planes_before_relaxing": "Pt, Si at 0.8 Å, Pt at 1.6 Å", "on_the_relaxed_bare_face": "each element's outermost atom lies at a depth of 0.0 Å for Pt and 0.5 Å for Si", "note": "The lattice lengths are the unstrained crystal's, and the bare levels the strained film's.", "bare_work_function_eV": 5.04}, "fit": "5 cells of Pt₂Si(101) on 3 of BeSiN₂(010), with [13-1] along [101], in 69.7 Å² and 204 atoms; the film is strained by +0.9% and −1.8% in the plane and +0.8% along its normal", "values": {"electron_barrier_eV": 3.94, "hole_barrier_eV": 2.56, "work_of_separation_J_per_m2": 1.69, "shortest_distance_across_A": 1.78, "interface_dipole_eV": -0.05}, "standard_errors": {}, "definitions": {"electron_barrier_eV": "The substrate's conduction edge less the Fermi level.", "hole_barrier_eV": "The Fermi level less the substrate's valence edge.", "work_of_separation_J_per_m2": "The energy to part the interface into two relaxed slabs, with the film still strained.", "shortest_distance_across_A": "The shortest distance between an atom of the substrate and one of the film.", "interface_dipole_eV": "How far joining raises the film's levels against the substrate's, from where a common vacuum level puts them."}, "search": ["the learned potential PET-MAD, with D3's dispersion, relaxed 32 placings of 2 pairs of endings, and has a work of separation of 1.82 J/m² for this one", "BeSiN₂ ends, before relaxing and in one cell of its face, in BeSiN₂, BeSiN₂ at 1.5 Å, BeSiN₂ at 2.9 Å", "Pt₂Si ends, before relaxing and in one cell of its face, in Pt, Si at 0.8 Å, Pt at 1.6 Å"], "other_endings": ["in the same DFT with BeSiN₂ ending in another arrangement of the same planes, which ranks 0.16 J/m² behind: electron barrier 3.93 eV, hole barrier 2.58 eV, dipole −0.12 eV and work of separation 1.49 J/m², with a bare ionisation energy of 7.73 eV for BeSiN₂ and Pt–N nearest across (its joined cell's furthest atom, of Pt, moved 0.76 Å)"], "bonding": "shortest distance across 1.78 Å (Si–N, the film's atom first); contacts within 1.17 times their covalent radii and 0.7 Å of both atoms' shortest: Si–N 1.4 per nm² at 1.78 Å, Pt–N 4.3 per nm² at 2.20–2.30 Å, Pt–Si 4.3 per nm² at 2.40–2.50 Å, Pt–Be 1.4 per nm² at 2.46 Å", "structure": {"cell_A": [[4.672, 4.969, 0.0], [-9.344, 4.969, 0.0], [0.0, 0.0, 43.2]], "symbols": "N Si Be N N Be Si N N Si Be N N Be Si N N Si Be N N Be Si N N Si Be N N Be Si N N Si Be N N Be Si N N Si Be N N Be Si N N Si Be N N Be Si N N Si Be N N Be Si N N Si Be N N Be Si N N Si Be N N Be Si N N Si Be N N Be Si N N Si Be N N Be Si N N Si Be N N Be Si N N Si Be N N Be Si N N Si Be N N Be Si N N Si Be N N Be Si N N Si Be N N Be Si N N Si Be N N Be Si N Pt Si Pt Pt Si Pt Pt Si Pt Pt Si Pt Pt Si Pt Pt Si Pt Pt Si Pt Pt Si Pt Pt Si Pt Pt Si Pt Pt Si Pt Pt Si Pt Pt Si Pt Pt Si Pt Pt Si Pt Pt Si Pt Pt Si Pt Pt Si Pt Pt Si Pt Pt Si Pt", "substrate_atoms": 144, "positions_from_the_learned_potential_A": [[-4.09, 7.86, 7.13], [-2.49, 8.02, 7.36], [-4.77, 9.31, 7.35], [-6.37, 4.52, 7.2], [-1.75, 7.01, 8.52], [-4.67, 7.01, 8.47], [-2.33, 5.39, 8.54], [-4.08, 5.34, 8.57], [-6.42, 4.59, 9.99], [-4.67, 9.51, 10.01], [-2.34, 7.87, 10.04], [-4.1, 7.87, 10.02], [-4.11, 5.39, 11.42], [-2.33, 5.38, 11.43], [-4.67, 7.03, 11.43], [-1.75, 7.06, 11.45], [-4.08, 7.85, 12.85], [-2.33, 7.88, 12.87], [-4.67, 9.53, 12.87], [-6.44, 4.55, 12.88], [-1.77, 7.03, 14.28], [-4.67, 7.04, 14.3], [-2.33, 5.39, 14.3], [-4.08, 5.36, 14.32], [-6.42, 4.58, 15.72], [-4.67, 9.52, 15.73], [-2.33, 7.86, 15.74], [-4.11, 7.88, 15.75], [-4.11, 5.39, 17.15], [-2.33, 5.38, 17.17], [-4.67, 7.03, 17.17], [-1.75, 7.06, 17.19], [-4.08, 7.85, 18.58], [-2.33, 7.88, 18.6], [-4.67, 9.53, 18.59], [-6.44, 4.55, 18.61], [-1.76, 7.04, 20.02], [-4.66, 7.05, 20.01], [-2.34, 5.4, 20.0], [-4.08, 5.37, 20.03], [-6.41, 4.59, 21.45], [-4.66, 9.55, 21.44], [-2.3, 7.9, 21.52], [-4.07, 7.93, 21.43], [-4.05, 5.52, 22.8], [-2.39, 5.56, 22.65], [-4.65, 7.12, 22.83], [-1.65, 7.01, 22.91], [0.58, 2.9, 7.13], [2.19, 3.06, 7.36], [-0.1, 4.34, 7.35], [2.97, 4.52, 7.2], [-6.42, 7.01, 8.52], [0.0, 2.04, 8.47], [-7.0, 5.39, 8.54], [-8.75, 5.34, 8.57], [2.92, 4.59, 9.99], [0.0, 4.54, 10.01], [2.33, 2.91, 10.04], [0.57, 2.9, 10.02], [-8.78, 5.39, 11.42], [-7.01, 5.38, 11.43], [0.0, 2.06, 11.43], [-6.42, 7.06, 11.45], [0.59, 2.88, 12.85], [2.34, 2.91, 12.87], [0.0, 4.56, 12.87], [2.9, 4.55, 12.88], [-6.44, 7.03, 14.28], [0.0, 2.07, 14.3], [-7.01, 5.39, 14.3], [-8.75, 5.36, 14.32], [2.93, 4.58, 15.72], [0.0, 4.55, 15.73], [2.34, 2.89, 15.74], [0.56, 2.91, 15.75], [-8.78, 5.39, 17.15], [-7.01, 5.38, 17.17], [0.0, 2.06, 17.17], [-6.42, 7.06, 17.19], [0.59, 2.88, 18.59], [2.33, 2.91, 18.59], [-0.0, 4.56, 18.58], [2.91, 4.54, 18.6], [-6.44, 7.04, 20.01], [-0.01, 2.07, 20.04], [-7.0, 5.41, 20.01], [-8.75, 5.38, 20.03], [2.94, 4.57, 21.41], [-0.01, 4.52, 21.44], [2.3, 2.92, 21.46], [0.54, 2.88, 21.52], [-8.76, 5.4, 22.88], [-7.06, 5.48, 22.72], [-0.06, 2.09, 22.99], [-6.41, 7.02, 22.79], [-4.09, 2.9, 7.13], [-2.49, 3.06, 7.36], [-4.77, 4.34, 7.35], [-1.7, 4.52, 7.2], [-1.75, 2.04, 8.52], [0.0, 7.01, 8.47], [2.34, 5.39, 8.54], [0.59, 5.34, 8.57], [-1.75, 4.59, 9.99], [-4.67, 4.54, 10.01], [-2.34, 2.91, 10.04], [-4.1, 2.9, 10.02], [0.56, 5.39, 11.42], [2.34, 5.38, 11.43], [0.0, 7.03, 11.43], [-1.75, 2.09, 11.45], [-4.08, 2.88, 12.85], [-2.33, 2.91, 12.87], [-4.67, 4.56, 12.87], [-1.77, 4.55, 12.88], [-1.77, 2.06, 14.28], [0.0, 7.04, 14.3], [2.34, 5.39, 14.3], [0.59, 5.36, 14.32], [-1.75, 4.58, 15.72], [-4.67, 4.55, 15.73], [-2.33, 2.89, 15.74], [-4.11, 2.91, 15.75], [0.56, 5.39, 17.15], [2.34, 5.38, 17.17], [0.0, 7.03, 17.17], [-1.75, 2.09, 17.19], [-4.08, 2.88, 18.58], [-2.34, 2.91, 18.6], [-4.67, 4.56, 18.59], [-1.77, 4.55, 18.6], [-1.78, 2.06, 20.01], [-0.0, 7.05, 20.03], [2.33, 5.4, 19.98], [0.58, 5.34, 20.01], [-1.75, 4.57, 21.43], [-4.66, 4.59, 21.48], [-2.35, 2.93, 21.5], [-4.1, 2.95, 21.5], [0.66, 5.38, 22.74], [2.26, 5.55, 22.58], [0.06, 6.98, 22.88], [-1.79, 2.05, 22.92], [2.42, 4.73, 36.07], [-0.71, 1.45, 35.56], [-4.75, 9.03, 34.6], [-0.7, 1.39, 33.02], [-4.76, 9.05, 32.18], [2.4, 4.78, 31.36], [-4.79, 9.17, 29.72], [2.37, 4.85, 28.87], [-0.78, 1.61, 28.13], [2.46, 4.83, 26.36], [0.31, 5.58, 25.6], [-4.63, 8.9, 24.54], [-4.13, 6.72, 36.07], [-2.58, 8.41, 35.56], [-1.94, 6.04, 34.6], [-2.56, 8.34, 33.02], [-1.95, 6.07, 32.18], [-4.14, 6.77, 31.36], [-1.99, 6.19, 29.72], [-4.2, 6.9, 28.88], [-2.6, 8.56, 28.07], [-4.23, 6.95, 26.46], [-6.51, 7.43, 24.52], [-1.91, 6.17, 24.95], [-1.32, 3.74, 36.07], [0.23, 5.43, 35.56], [0.86, 3.06, 34.6], [0.24, 5.36, 33.02], [0.85, 3.08, 32.18], [-1.34, 3.79, 31.36], [0.82, 3.21, 29.72], [-1.39, 3.91, 28.93], [0.22, 5.57, 28.08], [-1.41, 3.96, 26.51], [-3.56, 4.62, 25.57], [0.73, 3.19, 24.98], [-7.86, 5.73, 36.07], [-6.32, 7.41, 35.56], [-5.68, 5.05, 34.6], [-6.3, 7.35, 33.02], [-5.69, 5.07, 32.18], [-7.88, 5.78, 31.36], [-5.73, 5.2, 29.72], [-7.9, 5.88, 28.88], [-6.4, 7.57, 28.04], [-8.03, 5.82, 26.48], [-0.85, 1.66, 25.76], [-5.82, 5.23, 25.14], [-5.06, 2.74, 36.07], [-3.51, 4.43, 35.56], [-2.88, 2.07, 34.6], [-3.5, 4.37, 33.02], [-2.89, 2.09, 32.18], [-5.08, 2.79, 31.36], [-2.92, 2.21, 29.72], [-5.09, 2.91, 28.92], [-3.58, 4.66, 28.08], [-5.01, 2.89, 26.5], [-2.57, 8.42, 25.6], [-3.04, 2.46, 24.67]], "relaxed_positions_A": [[-4.09, 7.86, 7.13], [-2.49, 8.02, 7.36], [-4.77, 9.31, 7.35], [-6.37, 4.52, 7.2], [-1.75, 7.01, 8.52], [-4.67, 7.01, 8.47], [-2.33, 5.39, 8.54], [-4.08, 5.34, 8.57], [-6.42, 4.59, 9.99], [-4.67, 9.51, 10.01], [-2.34, 7.87, 10.04], [-4.1, 7.87, 10.02], [-4.11, 5.39, 11.42], [-2.33, 5.38, 11.43], [-4.67, 7.03, 11.43], [-1.75, 7.06, 11.45], [-4.08, 7.85, 12.85], [-2.33, 7.88, 12.87], [-4.67, 9.53, 12.87], [-6.44, 4.55, 12.88], [-1.77, 7.03, 14.28], [-4.67, 7.04, 14.3], [-2.33, 5.39, 14.3], [-4.08, 5.36, 14.32], [-6.42, 4.58, 15.72], [-4.67, 9.52, 15.73], [-2.33, 7.86, 15.74], [-4.11, 7.88, 15.75], [-4.11, 5.39, 17.15], [-2.33, 5.38, 17.17], [-4.67, 7.03, 17.17], [-1.75, 7.06, 17.19], [-4.08, 7.85, 18.59], [-2.33, 7.87, 18.61], [-4.67, 9.53, 18.6], [-6.44, 4.55, 18.62], [-1.77, 7.03, 20.03], [-4.66, 7.05, 20.02], [-2.34, 5.39, 20.02], [-4.09, 5.37, 20.04], [-6.42, 4.58, 21.47], [-4.67, 9.54, 21.46], [-2.31, 7.89, 21.55], [-4.07, 7.93, 21.46], [-4.05, 5.52, 22.81], [-2.39, 5.54, 22.68], [-4.66, 7.11, 22.86], [-1.65, 7.0, 22.93], [0.58, 2.9, 7.13], [2.19, 3.06, 7.36], [-0.1, 4.34, 7.35], [2.97, 4.52, 7.2], [-6.42, 7.01, 8.52], [0.0, 2.04, 8.47], [-7.0, 5.39, 8.54], [-8.75, 5.34, 8.57], [2.92, 4.59, 9.99], [0.0, 4.54, 10.01], [2.33, 2.91, 10.04], [0.57, 2.9, 10.02], [-8.78, 5.39, 11.42], [-7.01, 5.38, 11.43], [0.0, 2.06, 11.43], [-6.42, 7.06, 11.45], [0.59, 2.88, 12.85], [2.34, 2.91, 12.87], [0.0, 4.56, 12.87], [2.9, 4.55, 12.88], [-6.44, 7.03, 14.28], [0.0, 2.07, 14.3], [-7.01, 5.39, 14.3], [-8.75, 5.36, 14.32], [2.93, 4.58, 15.72], [0.0, 4.55, 15.73], [2.34, 2.89, 15.74], [0.56, 2.91, 15.75], [-8.78, 5.39, 17.15], [-7.01, 5.38, 17.17], [0.0, 2.06, 17.17], [-6.42, 7.06, 17.19], [0.59, 2.88, 18.59], [2.34, 2.91, 18.6], [-0.0, 4.56, 18.59], [2.91, 4.54, 18.61], [-6.44, 7.04, 20.02], [-0.01, 2.06, 20.05], [-7.0, 5.4, 20.03], [-8.75, 5.38, 20.04], [2.94, 4.57, 21.43], [-0.01, 4.52, 21.46], [2.3, 2.9, 21.48], [0.54, 2.87, 21.53], [-8.77, 5.4, 22.89], [-7.08, 5.47, 22.74], [-0.06, 2.08, 23.01], [-6.41, 7.02, 22.83], [-4.09, 2.9, 7.13], [-2.49, 3.06, 7.36], [-4.77, 4.34, 7.35], [-1.7, 4.52, 7.2], [-1.75, 2.04, 8.52], [0.0, 7.01, 8.47], [2.34, 5.39, 8.54], [0.59, 5.34, 8.57], [-1.75, 4.59, 9.99], [-4.67, 4.54, 10.01], [-2.34, 2.91, 10.04], [-4.1, 2.9, 10.02], [0.56, 5.39, 11.42], [2.34, 5.38, 11.43], [0.0, 7.03, 11.43], [-1.75, 2.09, 11.45], [-4.08, 2.88, 12.85], [-2.33, 2.91, 12.87], [-4.67, 4.56, 12.87], [-1.77, 4.55, 12.88], [-1.77, 2.06, 14.28], [0.0, 7.04, 14.3], [2.34, 5.39, 14.3], [0.59, 5.36, 14.32], [-1.75, 4.58, 15.72], [-4.67, 4.55, 15.73], [-2.33, 2.89, 15.74], [-4.11, 2.91, 15.75], [0.56, 5.39, 17.15], [2.34, 5.38, 17.17], [0.0, 7.03, 17.17], [-1.75, 2.09, 17.19], [-4.09, 2.88, 18.59], [-2.34, 2.91, 18.6], [-4.67, 4.56, 18.6], [-1.77, 4.55, 18.61], [-1.78, 2.06, 20.02], [-0.0, 7.04, 20.05], [2.32, 5.39, 20.0], [0.58, 5.34, 20.02], [-1.75, 4.56, 21.45], [-4.66, 4.59, 21.5], [-2.36, 2.91, 21.52], [-4.1, 2.95, 21.52], [0.66, 5.38, 22.75], [2.26, 5.52, 22.62], [0.06, 6.97, 22.9], [-1.8, 2.04, 22.93], [2.44, 4.78, 36.12], [-0.68, 1.5, 35.62], [-4.72, 9.08, 34.65], [-0.67, 1.44, 33.08], [-4.73, 9.1, 32.23], [2.42, 4.83, 31.42], [-4.77, 9.22, 29.78], [2.4, 4.88, 28.9], [-0.75, 1.63, 28.17], [2.48, 4.86, 26.38], [0.33, 5.63, 25.68], [-4.63, 8.92, 24.59], [-4.1, 6.77, 36.12], [-2.55, 8.46, 35.62], [-1.92, 6.09, 34.65], [-2.54, 8.39, 33.08], [-1.93, 6.12, 32.23], [-4.12, 6.82, 31.42], [-1.96, 6.24, 29.78], [-4.17, 6.95, 28.94], [-2.59, 8.6, 28.11], [-4.21, 6.96, 26.51], [-6.52, 7.44, 24.56], [-1.88, 6.2, 25.0], [-1.3, 3.79, 36.12], [0.25, 5.48, 35.62], [0.88, 3.11, 34.65], [0.26, 5.41, 33.08], [0.87, 3.13, 32.23], [-1.32, 3.84, 31.42], [0.84, 3.26, 29.78], [-1.36, 3.96, 28.98], [0.25, 5.61, 28.14], [-1.38, 3.97, 26.57], [-3.53, 4.65, 25.65], [0.71, 3.25, 24.96], [-7.84, 5.78, 36.12], [-6.29, 7.46, 35.62], [-5.66, 5.1, 34.65], [-6.28, 7.4, 33.08], [-5.67, 5.12, 32.23], [-7.86, 5.83, 31.42], [-5.7, 5.24, 29.78], [-7.87, 5.93, 28.93], [-6.36, 7.6, 28.11], [-7.99, 5.89, 26.5], [-0.82, 1.69, 25.79], [-5.8, 5.24, 25.17], [-5.04, 2.79, 36.12], [-3.49, 4.48, 35.62], [-2.85, 2.12, 34.65], [-3.47, 4.42, 33.08], [-2.86, 2.14, 32.23], [-5.06, 2.84, 31.42], [-2.9, 2.26, 29.78], [-5.09, 2.95, 28.97], [-3.55, 4.67, 28.15], [-5.0, 2.93, 26.55], [-2.56, 8.45, 25.66], [-3.04, 2.5, 24.69]], "largest_force_eV_per_A": 0.045}, "run_times": ["structure search with the learned potential PET-MAD and D3 (204 atoms): 685 s on 16 vCPUs (AMD EPYC).", "r²SCAN+rVV10 potentials and edges of a bulk crystal in our DFT code (16 atoms): 6 s on 16 vCPUs (AMD EPYC).", "HSE06 band edges of a bulk crystal in our DFT code (16 atoms): 7 s on 16 vCPUs (AMD EPYC).", "r²SCAN+rVV10 relaxation of a slab in our DFT code, 5 runs (60 to 204 atoms): 110 to 1,345 s each on 16 vCPUs (Intel Xeon).", "r²SCAN+rVV10 single point of a slab in our DFT code, 5 runs (60 to 204 atoms): 152 to 975 s each on 16 vCPUs (Intel Xeon)."]}